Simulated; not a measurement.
{"material": "P4₂/m PdS(101) on P2₁3 FeSi(110)", "family": "junctions of semiconductors and insulators", "design": {"substrate": "FeSi", "film": "PdS", "fit": 1}, "method": "One abrupt interface between two stoichiometric slabs in vacuum, at 0 K, with the film strained to the substrate. Indices are on the axes of each space group's standard setting. Each crystal was relaxed beforehand in r²SCAN+rVV10 in VASP. The learned potential PET-MAD ranked its faces and endings, and with D3 chose the arrangement, and but for magnetic metals and some other magnets set the film's thinning and inner displacements and each slab's far face, which DFT holds as they are. r²SCAN+rVV10 in our DFT code (PAW, 480 eV, dipole correction) relaxed up to 6 Å on each side of the interface, and the same atoms of each slab alone, for up to three pairs of endings. The values are those of the pair with the highest work of separation less the cost of its two cuts, which is the potential's less what the bare slabs gain in DFT. Band edges are those of the unstrained bulk crystals in HSE06, plus any spin–orbit shift from r²SCAN in VASP, lined up by the atoms' potentials in each slab's middle, and followed to the interface along any field there.", "check_against_measurements": {"summary": "The valence offsets were compared with published measurements on 103 pairs, whatever face was measured, and the conduction offsets on 40, many of them derived from measured gaps. They were 0.91 and 0.93 eV off (root mean square). Half of the valence offsets were within 0.38 eV, but 19 missed by over 1 eV, and the worst by 3.9 eV. Sorted afterwards, those with a face that is said to be made neutral by a partly filled plane, or with a warning of a field, did no better than predicting no change, and those with a gap of over 6 eV were about 1.2 eV off. The work and the dipole are unchecked. About a fifth of the library was added after this comparison: most of its magnets, ordered alloys and semimetals, every crystal of over 24 atoms, and those with Pr, Nd or a noble gas.", "properties": {"valence offset": {"bar": "missed, with a mean error in a change of 0.92 eV, against a bar of 0.35 and 1.76 for predicting no change", "least_change_taken_as_resolved": "0.95 eV"}, "conduction offset": {"bar": "missed, with a mean error in a change of 0.70 eV, against a bar of 0.35 and 1.42 for predicting no change", "least_change_taken_as_resolved": "0.95 eV"}}}, "warnings": ["FeSi is taken to have no magnetic order, and so has no spin here, whether or not r²SCAN would give it a moment.", "Nothing tests how far the two crystals would react in time, or whether this interface could be grown. Other faces, endings or oxygen contents can give very different values."], "caution": "Some of these results are doubtful; see the notes after them.", "substrate": {"formula": "FeSi", "space_group": "P2_13", "lattice_lengths_A": [4.399, 4.399, 4.399], "face": "(110)", "cells_in_the_ending": 1, "outer_planes_before_relaxing": "Si, FeSi at 0.6 Å, Fe₂ at 1.3 Å, FeSi at 2.1 Å", "on_the_relaxed_bare_face": "each element's outermost atom lies at a depth of 0.0 Å for Si and 0.6 Å for Fe", "hse06_gap_eV": 1.46, "r2scan_rvv10_gap_without_spin_orbit_coupling_eV": 0.33, "spin_orbit_coupling_included": false, "bare_ionisation_energy_eV": 5.96, "bare_electron_affinity_eV": 4.5}, "film": {"formula": "PdS", "space_group": "P4_2/m", "lattice_lengths_A": [6.448, 6.448, 6.615], "face": "(101)", "cells_in_the_ending": 1, "outer_planes_before_relaxing": "PdS₂, Pd₂ at 1.0 Å, Pd₂S₂ at 2.1 Å, S₂ at 2.3 Å (the cut goes through a plane of Pd₂S₂, and leaves it partly filled, with PdS₂)", "on_the_relaxed_bare_face": "each element's outermost atom lies at a depth of 0.0 Å for S and 0.1 Å for Pd", "note": "The lattice lengths are the unstrained crystal's, and the bare levels the strained film's.", "hse06_gap_eV": 0.88, "r2scan_rvv10_gap_without_spin_orbit_coupling_eV": 0.17, "spin_orbit_coupling_included": true, "bare_ionisation_energy_eV": 6.29, "bare_electron_affinity_eV": 5.4}, "fit": "1 cell of PdS(101) on 2 of FeSi(110), with [010] along [1-10], in 54.7 Å² and 208 atoms; the film is strained by −3.5% and −4.8% in the plane and +5.2% along its normal", "values": {"valence_offset_eV": -0.36, "conduction_offset_eV": -0.93, "work_of_separation_J_per_m2": 2.42, "shortest_distance_across_A": 2.15, "interface_dipole_eV": -0.03, "alignment": "staggered (type II), with the lower conduction edge in PdS and the higher valence edge in FeSi"}, "standard_errors": {"valence_offset_eV": 0.2, "conduction_offset_eV": 0.2, "interface_dipole_eV": 0.2}, "definitions": {"valence_offset_eV": "The film's valence edge less the substrate's.", "conduction_offset_eV": "The film's conduction edge less the substrate's.", "work_of_separation_J_per_m2": "The energy to part the interface into two relaxed slabs, with the film still strained.", "shortest_distance_across_A": "The shortest distance between an atom of the substrate and one of the film.", "interface_dipole_eV": "How far joining raises the film's levels against the substrate's, from where a common vacuum level puts them.", "standard_errors": "Rough allowances for tied endings, a field in a slab, charge in r²SCAN's bands or a semimetal's gap on the k-mesh. They aren't statistical, and leave out the method's own error."}, "search": ["the learned potential PET-MAD, with D3's dispersion, relaxed 64 placings of 2 pairs of endings, and has a work of separation of 2.74 J/m² for this one", "FeSi ends, before relaxing and in one cell of its face, in Si, FeSi at 0.6 Å, Fe₂ at 1.3 Å, FeSi at 2.1 Å", "PdS ends, before relaxing and in one cell of its face, in PdS₂, Pd₂ at 1.0 Å, Pd₂S₂ at 2.1 Å, S₂ at 2.3 Å (the cut goes through a plane of Pd₂S₂, and leaves it partly filled, with PdS₂)"], "other_endings": ["in the same DFT with PdS ending in PdS, S at 0.3 Å, Pd₂ at 1.3 Å, PdS₂ at 2.2 Å (the cut goes through a plane of Pd₂S₂, and leaves it partly filled, with PdS), which ranks 0.12 J/m² behind: valence offset −0.36 eV, conduction offset −0.94 eV, dipole +0.60 eV and work of separation 2.26 J/m², with a bare ionisation energy of 6.92 eV for PdS and S–Fe nearest across (its joined cell's furthest atom, of Pd, moved 1.65 Å; less sure, for charge in r²SCAN's own bands, states deep in a bare slab's gap, a rearranged joined cell and the start of a reaction or of mixing)"], "bonding": "shortest distance across 2.15 Å (S–Si, the film's atom first); contacts within 1.17 times their covalent radii and 0.7 Å of both atoms' shortest: S–Si 3.7 per nm² at 2.15–2.52 Å, S–Fe 9.1 per nm² at 2.20–2.30 Å, Pd–Si 9.1 per nm² at 2.30–2.54 Å, Pd–Fe 11.0 per nm² at 2.67–2.81 Å", "structure": {"cell_A": [[0.0, 6.221, 0.0], [-8.797, 0.0, 0.0], [0.0, 0.0, 64.0]], "symbols": "Si Fe Si Fe Fe Fe Si Si Si Fe Si Fe Fe Fe Si Si Si Fe Si Fe Fe Fe Si Si Si Fe Si Fe Fe Fe Si Si Si Fe Si Fe Fe Fe Si Si Si Fe Si Fe Fe Fe Si Si Si Fe Si Fe Fe Fe Si Si Si Fe Si Fe Fe Fe Si Si Si Fe Si Fe Fe Fe Si Si Si Fe Si Fe Fe Fe Si Si Si Fe Si Fe Fe Fe Si Si Si Fe Si Fe Fe Fe Si Si Si Fe Si Fe Fe Fe Si Si Si Fe Si Fe Fe Fe Si Si Si Fe Si Fe Fe Fe Si Si Si Fe Si Fe Fe Fe Si Si Pd S S Pd Pd S S Pd Pd S S Pd Pd S S Pd Pd S S Pd Pd S S Pd Pd S S Pd Pd S S Pd Pd S S Pd Pd S S Pd Pd S S Pd Pd S S Pd Pd S S Pd Pd S S Pd Pd S S Pd Pd S S Pd Pd S S Pd Pd S S Pd Pd S S Pd Pd S S Pd", "substrate_atoms": 128, "positions_from_the_learned_potential_A": [[-1.74, 6.09, 7.64], [-3.93, 5.55, 8.21], [-2.65, 3.68, 8.23], [-0.47, 3.19, 8.86], [-2.67, 1.53, 9.02], [-1.7, 5.34, 9.77], [-0.42, 1.02, 9.55], [-3.99, 4.69, 10.3], [-1.79, 3.08, 10.67], [-3.92, 2.4, 11.24], [-2.6, 0.59, 11.25], [-0.49, 0.01, 11.96], [-2.69, 4.66, 12.12], [-1.71, 2.25, 12.8], [-0.4, 4.09, 12.8], [-4.0, 1.56, 13.36], [-1.8, 0.0, 13.78], [-3.9, 5.52, 14.35], [-2.6, 3.68, 14.35], [-0.5, 3.11, 15.05], [-2.7, 1.56, 15.2], [-1.7, 5.37, 15.9], [-0.4, 0.99, 15.9], [-4.0, 4.67, 16.47], [-1.8, 3.11, 16.89], [-3.9, 2.41, 17.46], [-2.6, 0.57, 17.46], [-0.5, 0.0, 18.16], [-2.7, 4.67, 18.31], [-1.7, 2.26, 19.02], [-0.4, 4.1, 19.02], [-4.0, 1.56, 19.58], [-1.8, 0.0, 20.0], [-3.9, 5.52, 20.57], [-2.6, 3.68, 20.57], [-0.5, 3.11, 21.27], [-2.7, 1.56, 21.42], [-1.7, 5.37, 22.13], [-0.4, 0.99, 22.13], [-4.0, 4.67, 22.69], [-1.8, 3.11, 23.11], [-3.9, 2.41, 23.68], [-2.6, 0.57, 23.68], [-0.5, 0.0, 24.38], [-2.7, 4.67, 24.53], [-1.7, 2.26, 25.24], [-0.4, 4.1, 25.24], [-4.0, 1.56, 25.8], [-1.8, 0.0, 26.22], [-3.91, 5.52, 26.79], [-2.6, 3.69, 26.78], [-0.49, 3.11, 27.49], [-2.7, 1.56, 27.63], [-1.7, 5.37, 28.34], [-0.39, 0.97, 28.34], [-3.99, 4.69, 28.93], [-1.8, 3.11, 29.31], [-3.91, 2.46, 29.83], [-2.66, 0.57, 29.8], [-0.5, 0.02, 30.63], [-2.62, 4.69, 30.82], [-1.73, 2.12, 31.37], [-0.47, 3.97, 31.37], [-3.95, 1.71, 31.92], [-6.14, 6.09, 7.64], [-8.33, 5.55, 8.21], [-7.05, 3.68, 8.23], [-4.87, 3.19, 8.86], [-7.07, 1.53, 9.02], [-6.1, 5.34, 9.77], [-4.82, 1.02, 9.55], [-8.39, 4.69, 10.3], [-6.19, 3.08, 10.67], [-8.32, 2.4, 11.24], [-7.0, 0.59, 11.25], [-4.89, 0.01, 11.96], [-7.09, 4.66, 12.12], [-6.11, 2.25, 12.8], [-4.8, 4.09, 12.8], [-8.4, 1.56, 13.36], [-6.2, 0.0, 13.78], [-8.3, 5.52, 14.35], [-7.0, 3.68, 14.35], [-4.9, 3.11, 15.05], [-7.09, 1.56, 15.2], [-6.1, 5.37, 15.9], [-4.8, 0.99, 15.9], [-8.4, 4.67, 16.47], [-6.2, 3.11, 16.89], [-8.3, 2.41, 17.46], [-7.0, 0.57, 17.46], [-4.9, 0.0, 18.16], [-7.09, 4.67, 18.31], [-6.1, 2.26, 19.02], [-4.8, 4.1, 19.02], [-8.4, 1.56, 19.58], [-6.2, 0.0, 20.0], [-8.3, 5.52, 20.57], [-7.0, 3.68, 20.57], [-4.9, 3.11, 21.27], [-7.09, 1.56, 21.42], [-6.1, 5.37, 22.13], [-4.8, 0.99, 22.13], [-8.4, 4.67, 22.69], [-6.2, 3.11, 23.11], [-8.3, 2.41, 23.68], [-7.0, 0.57, 23.68], [-4.9, 0.0, 24.38], [-7.09, 4.67, 24.53], [-6.1, 2.26, 25.24], [-4.8, 4.1, 25.24], [-8.4, 1.56, 25.8], [-6.2, 0.0, 26.22], [-8.3, 5.52, 26.79], [-7.0, 3.68, 26.78], [-4.89, 3.12, 27.48], [-7.09, 1.55, 27.64], [-6.12, 5.36, 28.34], [-4.82, 0.98, 28.33], [-8.4, 4.66, 28.9], [-6.2, 3.09, 29.29], [-8.31, 2.39, 29.89], [-7.0, 0.53, 29.97], [-4.89, 0.04, 30.55], [-7.09, 4.6, 30.73], [-6.13, 2.25, 31.39], [-4.7, 4.2, 31.45], [-8.26, 1.54, 32.06], [-4.85, 1.9, 56.25], [-7.13, 2.26, 56.36], [-2.63, 1.54, 56.25], [-7.8, 0.42, 55.13], [-1.53, 3.28, 55.16], [-4.28, 5.13, 54.62], [-8.67, 4.67, 54.31], [-6.77, 3.37, 54.29], [-2.4, 0.22, 54.31], [-4.91, 2.07, 54.01], [-0.56, 1.56, 53.97], [-3.43, 3.56, 53.07], [-5.58, 0.12, 53.04], [-2.24, 5.35, 52.23], [-6.52, 4.4, 52.21], [-8.79, 4.83, 51.97], [-0.22, 1.83, 51.65], [-2.49, 2.23, 51.4], [-6.76, 1.3, 51.41], [-3.38, 0.25, 50.55], [-5.59, 3.11, 50.53], [-8.52, 5.15, 49.66], [-4.15, 4.57, 49.48], [-2.23, 3.31, 49.38], [-6.63, 0.2, 49.37], [-0.32, 2.04, 49.28], [-4.74, 1.47, 49.09], [-7.68, 3.5, 48.22], [-1.09, 0.15, 48.2], [-6.52, 5.31, 47.33], [-2.0, 4.41, 47.34], [-4.27, 4.82, 47.11], [-4.48, 1.8, 46.78], [-6.75, 2.2, 46.55], [-2.24, 1.31, 46.56], [-7.67, 0.25, 45.69], [-1.08, 3.11, 45.67], [-4.01, 5.15, 44.8], [-8.44, 4.57, 44.62], [-6.52, 3.31, 44.52], [-2.12, 0.2, 44.52], [-4.61, 2.04, 44.42], [-0.23, 1.47, 44.24], [-3.17, 3.5, 43.37], [-5.38, 0.15, 43.35], [-2.01, 5.31, 42.48], [-6.29, 4.41, 42.49], [-8.56, 4.82, 42.26], [-8.77, 1.8, 41.92], [-2.24, 2.2, 41.69], [-6.53, 1.31, 41.7], [-3.16, 0.25, 40.83], [-5.37, 3.11, 40.81], [-8.3, 5.15, 39.94], [-3.92, 4.57, 39.76], [-2.01, 3.31, 39.66], [-6.41, 0.2, 39.66], [-0.1, 2.04, 39.56], [-4.52, 1.47, 39.38], [-7.45, 3.5, 38.51], [-0.87, 0.15, 38.49], [-6.27, 5.32, 37.64], [-1.79, 4.38, 37.63], [-4.03, 4.84, 37.34], [-4.22, 1.77, 37.08], [-6.47, 2.21, 36.92], [-2.01, 1.22, 36.77], [-7.44, 0.31, 36.08], [-0.89, 3.08, 35.98], [-3.79, 5.18, 34.89], [-8.24, 4.6, 35.18], [-6.33, 3.34, 34.95], [-1.87, 0.25, 34.62], [-4.41, 2.09, 34.73], [-8.71, 1.53, 34.42], [-3.04, 3.48, 33.3], [-5.16, 0.33, 33.32], [-1.95, 0.08, 32.27], [-6.42, 3.9, 32.74], [-8.35, 5.41, 32.98]], "relaxed_positions_A": [[-1.74, 6.09, 7.64], [-3.93, 5.55, 8.21], [-2.65, 3.68, 8.23], [-0.47, 3.19, 8.86], [-2.67, 1.53, 9.02], [-1.7, 5.34, 9.77], [-0.42, 1.02, 9.55], [-3.99, 4.69, 10.3], [-1.79, 3.08, 10.67], [-3.92, 2.4, 11.24], [-2.6, 0.59, 11.25], [-0.49, 0.01, 11.96], [-2.69, 4.66, 12.12], [-1.71, 2.25, 12.8], [-0.4, 4.09, 12.8], [-4.0, 1.56, 13.36], [-1.8, 0.0, 13.78], [-3.9, 5.52, 14.35], [-2.6, 3.68, 14.35], [-0.5, 3.11, 15.05], [-2.7, 1.56, 15.2], [-1.7, 5.37, 15.9], [-0.4, 0.99, 15.9], [-4.0, 4.67, 16.47], [-1.8, 3.11, 16.89], [-3.9, 2.41, 17.46], [-2.6, 0.57, 17.46], [-0.5, 0.0, 18.16], [-2.7, 4.67, 18.31], [-1.7, 2.26, 19.02], [-0.4, 4.1, 19.02], [-4.0, 1.56, 19.58], [-1.8, 0.0, 20.0], [-3.9, 5.52, 20.57], [-2.6, 3.68, 20.57], [-0.5, 3.11, 21.27], [-2.7, 1.56, 21.42], [-1.7, 5.37, 22.13], [-0.4, 0.99, 22.13], [-4.0, 4.67, 22.69], [-1.8, 3.11, 23.11], [-3.9, 2.41, 23.68], [-2.6, 0.57, 23.68], [-0.5, 0.0, 24.38], [-2.7, 4.67, 24.53], [-1.7, 2.26, 25.24], [-0.4, 4.1, 25.24], [-4.0, 1.56, 25.8], [-1.8, 0.0, 26.22], [-3.9, 5.52, 26.79], [-2.61, 3.68, 26.79], [-0.5, 3.11, 27.49], [-2.69, 1.56, 27.63], [-1.7, 5.37, 28.34], [-0.39, 0.98, 28.34], [-4.0, 4.7, 28.94], [-1.78, 3.11, 29.32], [-3.88, 2.47, 29.87], [-2.67, 0.57, 29.81], [-0.55, 0.02, 30.64], [-2.62, 4.68, 30.82], [-1.69, 2.19, 31.41], [-0.42, 4.01, 31.42], [-3.94, 1.69, 31.96], [-6.14, 6.09, 7.64], [-8.33, 5.55, 8.21], [-7.05, 3.68, 8.23], [-4.87, 3.19, 8.86], [-7.07, 1.53, 9.02], [-6.1, 5.34, 9.77], [-4.82, 1.02, 9.55], [-8.39, 4.69, 10.3], [-6.19, 3.08, 10.67], [-8.32, 2.4, 11.24], [-7.0, 0.59, 11.25], [-4.89, 0.01, 11.96], [-7.09, 4.66, 12.12], [-6.11, 2.25, 12.8], [-4.8, 4.09, 12.8], [-8.4, 1.56, 13.36], [-6.2, 0.0, 13.78], [-8.3, 5.52, 14.35], [-7.0, 3.68, 14.35], [-4.9, 3.11, 15.05], [-7.09, 1.56, 15.2], [-6.1, 5.37, 15.9], [-4.8, 0.99, 15.9], [-8.4, 4.67, 16.47], [-6.2, 3.11, 16.89], [-8.3, 2.41, 17.46], [-7.0, 0.57, 17.46], [-4.9, 0.0, 18.16], [-7.09, 4.67, 18.31], [-6.1, 2.26, 19.02], [-4.8, 4.1, 19.02], [-8.4, 1.56, 19.58], [-6.2, 0.0, 20.0], [-8.3, 5.52, 20.57], [-7.0, 3.68, 20.57], [-4.9, 3.11, 21.27], [-7.09, 1.56, 21.42], [-6.1, 5.37, 22.13], [-4.8, 0.99, 22.13], [-8.4, 4.67, 22.69], [-6.2, 3.11, 23.11], [-8.3, 2.41, 23.68], [-7.0, 0.57, 23.68], [-4.9, 0.0, 24.38], [-7.09, 4.67, 24.53], [-6.1, 2.26, 25.24], [-4.8, 4.1, 25.24], [-8.4, 1.56, 25.8], [-6.2, 0.0, 26.22], [-8.3, 5.52, 26.79], [-7.0, 3.68, 26.79], [-4.89, 3.12, 27.48], [-7.09, 1.55, 27.64], [-6.11, 5.36, 28.34], [-4.81, 0.99, 28.35], [-8.4, 4.67, 28.92], [-6.18, 3.09, 29.31], [-8.31, 2.38, 29.87], [-7.01, 0.51, 29.98], [-4.88, 0.06, 30.57], [-7.07, 4.59, 30.73], [-6.17, 2.21, 31.42], [-4.71, 4.19, 31.47], [-8.3, 1.59, 32.05], [-4.86, 1.86, 56.33], [-7.14, 2.21, 56.45], [-2.64, 1.5, 56.34], [-7.81, 0.38, 55.22], [-1.54, 3.24, 55.24], [-4.29, 5.09, 54.71], [-8.68, 4.62, 54.4], [-6.78, 3.32, 54.38], [-2.4, 0.18, 54.4], [-4.92, 2.03, 54.1], [-0.57, 1.52, 54.05], [-3.44, 3.52, 53.16], [-5.59, 0.07, 53.13], [-2.25, 5.31, 52.32], [-6.53, 4.35, 52.3], [-8.8, 4.78, 52.06], [-0.23, 1.78, 51.73], [-2.5, 2.18, 51.49], [-6.77, 1.26, 51.5], [-3.39, 0.21, 50.64], [-5.6, 3.07, 50.61], [-8.53, 5.1, 49.74], [-4.16, 4.53, 49.56], [-2.24, 3.27, 49.46], [-6.64, 0.16, 49.46], [-0.33, 2.0, 49.36], [-4.75, 1.43, 49.18], [-7.69, 3.46, 48.31], [-1.1, 0.1, 48.29], [-6.53, 5.26, 47.42], [-2.01, 4.37, 47.43], [-4.28, 4.77, 47.2], [-4.49, 1.76, 46.87], [-6.76, 2.16, 46.64], [-2.25, 1.27, 46.65], [-7.68, 0.21, 45.78], [-1.09, 3.07, 45.76], [-4.02, 5.1, 44.89], [-8.44, 4.53, 44.71], [-6.53, 3.27, 44.61], [-2.13, 0.16, 44.6], [-4.62, 2.0, 44.51], [-0.24, 1.43, 44.33], [-3.18, 3.46, 43.46], [-5.39, 0.1, 43.43], [-2.01, 5.26, 42.56], [-6.3, 4.37, 42.58], [-8.57, 4.77, 42.34], [-8.78, 1.76, 42.01], [-2.25, 2.16, 41.78], [-6.54, 1.27, 41.79], [-3.17, 0.21, 40.92], [-5.38, 3.07, 40.9], [-8.31, 5.1, 40.03], [-3.93, 4.53, 39.85], [-2.02, 3.27, 39.75], [-6.42, 0.16, 39.75], [-0.11, 2.0, 39.65], [-4.53, 1.43, 39.47], [-7.46, 3.46, 38.6], [-0.88, 0.1, 38.58], [-6.29, 5.27, 37.72], [-1.81, 4.36, 37.72], [-4.06, 4.8, 37.42], [-4.23, 1.73, 37.16], [-6.49, 2.16, 37.0], [-2.01, 1.18, 36.85], [-7.46, 0.25, 36.15], [-0.88, 3.04, 36.09], [-3.86, 5.17, 34.96], [-8.27, 4.57, 35.19], [-6.36, 3.26, 35.0], [-1.91, 0.21, 34.7], [-4.39, 2.07, 34.83], [-8.74, 1.48, 34.53], [-3.09, 3.48, 33.3], [-5.24, 0.4, 33.34], [-1.99, 0.09, 32.3], [-6.38, 3.89, 32.81], [-8.33, 5.52, 33.0]], "largest_force_eV_per_A": 0.053}, "notes_on_the_results": {"warnings": ["Alone, the slab of FeSi has states deep in its gap, as a face that isn't fully reconstructed does. Its bare levels, the dipole and the work may therefore be far from a real surface's, and so may the line-up where the crystals hardly bond.", "PdS's bare levels, and so the dipole, are those of its partly filled plane, and may be far from a real surface's. So may the line-up, where the crystals hardly bond.", "In r²SCAN's narrower gaps the two crystals' bands overlap, so charge that passes between them may make the offsets too small."]}, "run_times": ["structure search with the learned potential PET-MAD and D3 (208 atoms): 807 s on 16 vCPUs (AMD EPYC).", "r²SCAN+rVV10 potentials and edges of a bulk crystal in our DFT code, 2 runs (8 to 16 atoms): 6 to 8 s each on 16 vCPUs (AMD EPYC, Intel Xeon).", "HSE06 band edges of a bulk crystal in our DFT code, 2 runs (8 to 16 atoms): 10 s each on 16 vCPUs (AMD EPYC).", "r²SCAN+rVV10 relaxation of a slab in our DFT code, 5 runs (80 to 208 atoms): 157 to 1,833 s each on 16 vCPUs (AMD EPYC, Intel Xeon).", "r²SCAN+rVV10 single point of a slab in our DFT code, 5 runs (80 to 208 atoms): 90 to 821 s each on 16 vCPUs (AMD EPYC)."]}